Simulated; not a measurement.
{"formula": "Ba2YCu5S6", "space_group": "C2/m", "property": "effective masses", "method": {"name": "r²SCAN without spin–orbit coupling or phonons, as the bare bands' conductivity masses, averaged over each edge's carriers at 300 K", "program": "The DFT code and BoltzTraP2 26.3.1", "known_error": "In our tests against HSE06 with spin–orbit coupling, r²SCAN's mean masses were 8% off for the electrons of 12 semiconductors and 13% off for the holes of nine, which were mostly too light."}, "notes": ["A carrier's mass is the harmonic mean over directions.", "The distance to the next band is the least at one k-point, among the states within 0.1 eV of the edge.", "Coordinates of k are in the reciprocal axes of the conventional cell.", "The remaining notes are on the crystal's structure and ground state.", "r²SCAN puts Cu's and Ag's filled d levels too high, so such a compound's gap is typically 0.6 to 1.1 eV too narrow, and can close."], "caution": "Some of these results are doubtful; see the notes after them.", "values": {"electron_mass_mₑ": 0.74, "electron_masses_by_direction_mₑ": {"along b": 0.36, "at 2° from a": 0.82, "at 2° from the normal to the ab plane": 18}, "electron_density_of_states_mass_mₑ": 1.5, "effective_density_of_conduction_states_at_300_K_per_cm3": 4.5e+19, "conduction_bottom_at": "zone-boundary point k = (1, 0, −0.5)", "distance_to_the_next_conduction_band_eV": 0.54, "hole_mass_mₑ": 1.0, "hole_masses_by_direction_mₑ": {"along b": 0.5, "at 9° from the normal to the ab plane": 1.6, "at 9° from a": 3.4}, "hole_density_of_states_mass_mₑ": 1.2, "effective_density_of_valence_states_at_300_K_per_cm3": 3.5e+19, "valence_top_at": "Γ", "distance_to_the_next_valence_band_eV": 0.06}, "structure": {"cell": {"a": 13.781, "b": 4.022, "c": 10.189, "beta": 91.82}, "sites": [["Ba", "4i", 0.2597, 0, 0.7712], ["Y", "2a", 0, 0, 0], ["Cu", "2d", 0, 0.5, 0.5], ["Cu", "4i", 0.114, 0, 0.4717], ["Cu", "4i", 0.4697, 0, 0.2486], ["S", "4i", 0.0633, 0, 0.2559], ["S", "4i", 0.3498, 0, 0.427], ["S", "4i", 0.3708, 0, 0.0586]], "relaxed_in": "r²SCAN", "starting_structure": "a guess, made by putting other elements into another crystal's structure, and relaxing or resizing it with learned potentials"}, "ground_state": {"method": "r²SCAN", "program": "dft", "energy_above_hull_meV_per_atom": 5, "magnetic_order": "none"}, "notes_on_the_results": {"notes": ["HSE06 puts the conduction bottom at zone-boundary point k = (1, 0, 0), so the electrons' masses may differ from these."]}, "run_times": {"this_property": ["r²SCAN single point with band energies, 6 runs (14 atoms, 40 k-points): from 9 s (bands at 56 k-points) to 21 s (bands at 320 k-points) on 16 vCPUs (AMD EPYC), summing to 1.7 min.", "BoltzTraP2, band interpolation and Boltzmann transport (14 atoms, 5 bands, 757 irreducible k-points): 28 s on 4 vCPUs (AMD EPYC).", "Together these used 29 vCPU-minutes."]}}